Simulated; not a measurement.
{"material": "ScB2", "structure_type": "space group P6/mmm", "space_group": "P6/mmm (191)", "method": "Plane-wave PAW DFT, on a perfect, fully ordered crystal. r²SCAN, PBEsol and RPBE each relaxed it at 0 K within its space group, and searched its primitive cell for a lower electronic or magnetic state. Each keeps its own lattice. The main method is r²SCAN, whose lattice and moments any further method takes, with no such search. Spin–orbit coupling is left out unless it's named. The values are thermal means at 295 K over the interpolated bands' Fermi surface, of both spins. ρλ is the resistivity times the mean free path if every state has the same path, and at equal specularity and reflection a lower one usually means that walls and grain boundaries cost less. Its mean is that of the mean conductivity. The ballistic conductance is per area of the named plane. Sheets are counted in the double-zone scheme where the space group sticks bands together. These values have no lab check of their own.", "conventional_cell_by_method": {"r²SCAN": {"a_A": 3.1422, "c_A": 3.5261}, "PBEsol": {"a_A": 3.1253, "c_A": 3.4863}, "RPBE": {"a_A": 3.1622, "c_A": 3.5526}}, "primitive_cell_in_r²SCAN": {"vectors_A": [[3.1422, 0.0, 0.0], [-1.5711, 2.7212, 0.0], [0.0, 0.0, 3.5261]], "fractional_sites": [["Sc", 0.0, 0.0, 0.0], ["B", 0.3333, 0.6667, 0.5], ["B", 0.6667, 0.3333, 0.5]]}, "by_method": {"r²SCAN": {"rho_lambda_1e-16_ohm_m2": {"along a": 9.99, "along c": 12.1, "mean": 10.6}, "ballistic_conductance_1e15_S_m2": {"(0001)": 0.642, "(10-10)": 0.732, "(11-20)": 0.728, "(10-11)": 0.708, "mean over all planes": 0.708}, "area_of_both_spins_per_A2": 28.9, "mean_speed_1e5_m_s": 6.71, "states_per_eV_and_atom": 0.282}, "PBEsol": {"rho_lambda_1e-16_ohm_m2": {"along a": 9.16, "along c": 11.0, "mean": 9.71}, "ballistic_conductance_1e15_S_m2": {"(0001)": 0.694, "(10-10)": 0.795, "(11-20)": 0.79, "(10-11)": 0.775, "mean over all planes": 0.773}, "area_of_both_spins_per_A2": 31.5, "mean_speed_1e5_m_s": 6.36, "states_per_eV_and_atom": 0.319}, "RPBE": {"rho_lambda_1e-16_ohm_m2": {"along a": 9.68, "along c": 11.5, "mean": 10.2}, "ballistic_conductance_1e15_S_m2": {"(0001)": 0.666, "(10-10)": 0.755, "(11-20)": 0.75, "(10-11)": 0.736, "mean over all planes": 0.734}, "area_of_both_spins_per_A2": 29.9, "mean_speed_1e5_m_s": 6.24, "states_per_eV_and_atom": 0.323}, "r²SCAN with spin–orbit coupling": {"rho_lambda_1e-16_ohm_m2": {"along a": 9.98, "along c": 12.1, "mean": 10.6}, "ballistic_conductance_1e15_S_m2": {"(0001)": 0.642, "(10-10)": 0.732, "(11-20)": 0.728, "(10-11)": 0.708, "mean over all planes": 0.708}, "area_of_both_spins_per_A2": 28.9, "mean_speed_1e5_m_s": 6.71, "states_per_eV_and_atom": 0.282}, "LAK": {"rho_lambda_1e-16_ohm_m2": {"along a": 10.2, "along c": 12.1, "mean": 10.8}, "ballistic_conductance_1e15_S_m2": {"(0001)": 0.64, "(10-10)": 0.716, "(11-20)": 0.712, "(10-11)": 0.696, "mean over all planes": 0.696}, "area_of_both_spins_per_A2": 28.4, "mean_speed_1e5_m_s": 6.85, "states_per_eV_and_atom": 0.273}, "TASK": {"rho_lambda_1e-16_ohm_m2": {"along a": 10.2, "along c": 12.9, "mean": 11.0}, "ballistic_conductance_1e15_S_m2": {"(0001)": 0.612, "(10-10)": 0.715, "(11-20)": 0.71, "(10-11)": 0.681, "mean over all planes": 0.683}, "area_of_both_spins_per_A2": 27.9, "mean_speed_1e5_m_s": 7.28, "states_per_eV_and_atom": 0.249}, "HSE06": {"rho_lambda_1e-16_ohm_m2": {"along a": 11.0, "along c": 12.6, "mean": 11.5}, "ballistic_conductance_1e15_S_m2": {"(0001)": 0.618, "(10-10)": 0.672, "(11-20)": 0.667, "(10-11)": 0.652, "mean over all planes": 0.654}, "area_of_both_spins_per_A2": 26.6, "mean_speed_1e5_m_s": 7.81, "states_per_eV_and_atom": 0.224}}, "mean_rho_lambda": {"range_across_methods_as_percent_of_their_mean": 17.0, "over_copper's_in_the_same_functional": {"r²SCAN": 1.61, "PBEsol": 1.49, "RPBE": 1.48, "r²SCAN with spin–orbit coupling": 1.61, "LAK": 1.64, "TASK": 1.67, "HSE06": 1.74}}, "sheets_in_r²SCAN_at_0_K_with_at_least_1_percent_of_the_area": [{"copies": 1, "form": "open", "percent_of_the_area": 87.0, "mean_speed_1e5_m_s": 6.86}, {"copies": 1, "form": "closed, around electrons", "percent_of_the_area": 7.9, "mean_speed_1e5_m_s": 5.0}, {"copies": 1, "form": "closed, around holes", "percent_of_the_area": 2.6, "mean_speed_1e5_m_s": 6.06}, {"copies": 1, "form": "closed, around holes", "percent_of_the_area": 2.1, "mean_speed_1e5_m_s": 7.56}], "percent_of_the_projected_states_within_0.1_eV_of_the_Fermi_level_in_r²SCAN": {"Sc s": 2, "Sc p": 1, "Sc d": 69, "B s": 1, "B p": 28}, "run_times": ["r²SCAN relaxation of the crystal, with a search for lower electronic states, in the DFT code (3 atoms): 15 s on 32 vCPUs (AMD EPYC).", "PBEsol relaxation of the crystal, with a search for lower electronic states, in the DFT code (3 atoms): 20 s on 32 vCPUs (Intel Xeon).", "RPBE relaxation of the crystal, with a search for lower electronic states, in the DFT code (3 atoms): 66 s on 32 vCPUs (Intel Xeon).", "r²SCAN Fermi surface, in the DFT code (3 atoms): 11 s on 16 vCPUs (Intel Xeon).", "PBEsol Fermi surface, in the DFT code (3 atoms): 9 s on 16 vCPUs (Intel Xeon).", "RPBE Fermi surface, in the DFT code (3 atoms): 6 s on 16 vCPUs (Intel Xeon 6975P-C).", "r²SCAN with spin–orbit coupling Fermi surface, in the DFT code (3 atoms): 14 s on 16 vCPUs (AMD EPYC).", "LAK Fermi surface, in the DFT code (3 atoms): 12 s on 16 vCPUs (Intel Xeon 6975P-C).", "TASK Fermi surface, in the DFT code (3 atoms): 5 s on 16 vCPUs (AMD EPYC).", "HSE06 Fermi surface, in the DFT code (3 atoms): 9 s on 16 vCPUs (Intel Xeon 6975P-C)."]}